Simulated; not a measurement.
{"series": "O replaced by 2 X (1.5 per nm², or 1/4 for each (1×1) cell of the unreconstructed face), on bare wurtzite ZnO(10-10)", "what_changes": "the halogen X", "about": "These values are gathered from the members' own records, and the series may have further members that aren't given here. A pair of members is compared in the methods that have both. The methods disagree on it if two put it in opposite orders, each by more than any stated margin, and it's otherwise too close to tell if one is within that margin. Signs are counted likewise. A percentage is null where the mean size is within the margin. Agreement between methods doesn't show that they're right.", "quantities": [{"quantity": "the mean energy of O(surface) + 2 HX(g) → 2 X(surface) + H₂O(g), in eV", "methods_and_checks": ["r²SCAN+rVV10, on the lowest structures that a search on learned potentials and DFT's relaxations found. A mean or a change counts from the starting surface. RPBE, rev-vdW-DF2 and HSE06 are single points on the r²SCAN+rVV10 structures and lattice, and of those only rev-vdW-DF2 has dispersion. The cell keeps the untreated lattice, so a modified layer can be strained. Energies have no zero-point, thermal or spin–orbit terms, and none is a barrier. These values haven't been checked against measurements."], "members": [{"member": "F", "note": "The added atoms lie on the surface, and break none of its back bonds.", "r²SCAN+rVV10": -1.75, "RPBE": -1.42, "rev-vdW-DF2": -1.51, "HSE06": -1.6}, {"member": "Cl", "note": "The added atoms lie on the surface, and break none of its back bonds.", "r²SCAN+rVV10": -2.53, "RPBE": -1.85, "rev-vdW-DF2": -2.25, "HSE06": -2.29}, {"member": "Br", "note": "Back bonds broken in the cell, besides those of the atoms that were exchanged: 2. Added atoms that lie beneath a neighbour: 0. Atoms other than H, N, O, S and halogens that lie over 1.2 Å from the starting places that they best match: 1 Zn (up to 5.5 Å; 1 lifted by over 1.5 Å, and at most 1.7). New bonds among the surface's own atoms: 2 Zn–O.", "r²SCAN+rVV10": -2.89, "RPBE": -2.28, "rev-vdW-DF2": -2.63, "HSE06": -2.68}], "agreement": {"margin": 0.03, "all methods": {"on_each_member's_sign": {"agree": 3, "disagree": 0}, "on_each_pair's_order": {"agree": 3, "disagree": 0}}, "RPBE against r²SCAN+rVV10": {"on_each_member's_sign": {"agree": 3, "disagree": 0}, "on_each_pair's_order": {"agree": 3, "disagree": 0}, "mean_difference": 0.54, "mean_absolute_difference_as_percent_of_the_mean_size": 22.6, "mean_absolute_difference_in_changes_between_members_as_percent_of_their_mean_size": 30.7}, "rev-vdW-DF2 against r²SCAN+rVV10": {"on_each_member's_sign": {"agree": 3, "disagree": 0}, "on_each_pair's_order": {"agree": 3, "disagree": 0}, "mean_difference": 0.26, "mean_absolute_difference_as_percent_of_the_mean_size": 10.9, "mean_absolute_difference_in_changes_between_members_as_percent_of_their_mean_size": 3.5}, "HSE06 against r²SCAN+rVV10": {"on_each_member's_sign": {"agree": 3, "disagree": 0}, "on_each_pair's_order": {"agree": 3, "disagree": 0}, "mean_difference": 0.2, "mean_absolute_difference_as_percent_of_the_mean_size": 8.4, "mean_absolute_difference_in_changes_between_members_as_percent_of_their_mean_size": 7.9}}}, {"quantity": "the rise of the vacuum level over the slab's inside, in eV", "methods_and_checks": [{"for": ["F", "Cl"], "about": "r²SCAN+rVV10, on the lowest structures that a search on learned potentials and DFT's relaxations found. A mean or a change counts from the starting surface. RPBE, rev-vdW-DF2 and HSE06 are single points on the r²SCAN+rVV10 structures and lattice, and of those only rev-vdW-DF2 has dispersion. The cell keeps the untreated lattice, so a modified layer can be strained. Energies have no zero-point, thermal or spin–orbit terms, and none is a barrier. These values haven't been checked against measurements."}, {"for": ["Br"], "about": "r²SCAN+rVV10, on the lowest structures that a search on learned potentials and DFT's relaxations found. A mean or a change counts from the starting surface. RPBE, rev-vdW-DF2 and HSE06 are single points on the r²SCAN+rVV10 structures and lattice, and of those only rev-vdW-DF2 has dispersion. The cell keeps the untreated lattice, so a modified layer can be strained. Energies have no zero-point, thermal or spin–orbit terms, and none is a barrier. These values haven't been checked against measurements. A rebuilt layer's shift of levels depends on the structure that its search ended in, which all the methods share. In 76 such layers a second search moved it by a mean 22% (0.24 eV) in r²SCAN+rVV10, and by up to 2 eV, with a change of sign. It moved 78 plain overlayers' shifts by a mean 4%, and seven of those by 0.05 to 0.5 eV."}], "members": [{"member": "F", "r²SCAN+rVV10": 0.42, "RPBE": 0.43, "rev-vdW-DF2": 0.42, "HSE06": 0.46}, {"member": "Cl", "r²SCAN+rVV10": 0.55, "RPBE": 0.56, "rev-vdW-DF2": 0.49, "HSE06": 0.62}, {"member": "Br", "r²SCAN+rVV10": 0.05, "RPBE": 0.08, "rev-vdW-DF2": 0.0, "HSE06": 0.1}], "agreement": {"margin": 0.03, "all methods": {"on_each_member's_sign": {"agree": 2, "disagree": 0, "too_close_to_tell": 1}, "on_each_pair's_order": {"agree": 3, "disagree": 0}}, "RPBE against r²SCAN+rVV10": {"on_each_member's_sign": {"agree": 3, "disagree": 0}, "on_each_pair's_order": {"agree": 3, "disagree": 0}, "mean_difference": 0.0167, "mean_absolute_difference_as_percent_of_the_mean_size": 4.9, "mean_absolute_difference_in_changes_between_members_as_percent_of_their_mean_size": 4.0}, "rev-vdW-DF2 against r²SCAN+rVV10": {"on_each_member's_sign": {"agree": 2, "disagree": 0, "too_close_to_tell": 1}, "on_each_pair's_order": {"agree": 3, "disagree": 0}, "mean_difference": -0.0367, "mean_absolute_difference_as_percent_of_the_mean_size": 10.8, "mean_absolute_difference_in_changes_between_members_as_percent_of_their_mean_size": 12.0}, "HSE06 against r²SCAN+rVV10": {"on_each_member's_sign": {"agree": 3, "disagree": 0}, "on_each_pair's_order": {"agree": 3, "disagree": 0}, "mean_difference": 0.0533, "mean_absolute_difference_as_percent_of_the_mean_size": 15.7, "mean_absolute_difference_in_changes_between_members_as_percent_of_their_mean_size": 6.0}}}, {"quantity": "the energy to take off ZnX₂(g), in eV", "methods_and_checks": ["r²SCAN+rVV10. Each value is one local removal from the lowest structure that a search found, with ligands from within 5 Å. What stays behind was only relaxed, so a value is an upper bound, and can jump by several eV between members with the atom that was within reach and how well its hole heals. All the methods share those structures, so their agreement doesn't make such a jump a trend in etching. None has been checked against a measurement. RPBE, rev-vdW-DF2 and HSE06 are single points on the r²SCAN+rVV10 structures and lattice, and of those only rev-vdW-DF2 has dispersion. The cell keeps the untreated lattice, so a modified layer can be strained. Energies have no zero-point, thermal or spin–orbit terms, and none is a barrier."], "members": [{"member": "F", "note": "Bonds cut: 2 Zn–O and 4 Zn–F. It had 2 of its 2 ligands, but by the net change it left 1 of those behind, and took 1 from other atoms.", "r²SCAN+rVV10": 3.64, "RPBE": 2.14, "rev-vdW-DF2": 2.99, "HSE06": 2.99}, {"member": "Cl", "note": "Bonds cut: 2 Zn–O and 3 Zn–Cl. It had 2 of its 2 ligands already.", "r²SCAN+rVV10": 3.94, "RPBE": 1.77, "rev-vdW-DF2": 3.19, "HSE06": 2.99}, {"member": "Br", "note": "Bonds cut: 2 Zn–O and 3 Zn–Br. It had 2 of its 2 ligands already.", "r²SCAN+rVV10": 3.09, "RPBE": 1.49, "rev-vdW-DF2": 2.55, "HSE06": 2.29}], "agreement": {"margin": 0.03, "all methods": {"on_each_member's_sign": {"agree": 3, "disagree": 0}, "on_each_pair's_order": {"agree": 2, "disagree": 1}}, "RPBE against r²SCAN+rVV10": {"on_each_member's_sign": {"agree": 3, "disagree": 0}, "on_each_pair's_order": {"agree": 2, "disagree": 1}, "mean_difference": -1.76, "mean_absolute_difference_as_percent_of_the_mean_size": 49.4, "mean_absolute_difference_in_changes_between_members_as_percent_of_their_mean_size": 78.8}, "rev-vdW-DF2 against r²SCAN+rVV10": {"on_each_member's_sign": {"agree": 3, "disagree": 0}, "on_each_pair's_order": {"agree": 3, "disagree": 0}, "mean_difference": -0.647, "mean_absolute_difference_as_percent_of_the_mean_size": 18.2, "mean_absolute_difference_in_changes_between_members_as_percent_of_their_mean_size": 24.7}, "HSE06 against r²SCAN+rVV10": {"on_each_member's_sign": {"agree": 3, "disagree": 0}, "on_each_pair's_order": {"agree": 2, "disagree": 0, "too_close_to_tell": 1}, "mean_difference": -0.8, "mean_absolute_difference_as_percent_of_the_mean_size": 22.5, "mean_absolute_difference_in_changes_between_members_as_percent_of_their_mean_size": 35.3}}}]}